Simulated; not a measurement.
{"material": "F-43m GaN(110) on Fm-3m GeTe(100)", "family": "junctions of semiconductors and insulators", "design": {"substrate": "GeTe Fm-3m", "film": "GaN F-43m", "fit": 1}, "method": "One abrupt interface between two stoichiometric slabs in vacuum, at 0 K, with the film strained to the substrate. Indices are on the axes of each space group's standard setting. Each crystal was relaxed beforehand in r²SCAN+rVV10 in VASP. The learned potential PET-MAD ranked its faces and endings, and with D3 chose the arrangement, and but for magnetic metals and some other magnets set the film's thinning and inner displacements and each slab's far face, which DFT holds as they are. r²SCAN+rVV10 in our DFT code (PAW, 480 eV, dipole correction) relaxed up to 6 Å on each side of the interface, and the same atoms of each slab alone, for up to three pairs of endings. The values are those of the pair with the highest work of separation less the cost of its two cuts, which is the potential's less what the bare slabs gain in DFT. Band edges are those of the unstrained bulk crystals in HSE06, plus any spin–orbit shift from r²SCAN in VASP, lined up by the atoms' potentials in each slab's middle, and followed to the interface along any field there.", "check_against_measurements": {"summary": "The valence offsets were compared with published measurements on 103 pairs, whatever face was measured, and the conduction offsets on 40, many of them derived from measured gaps. They were 0.91 and 0.93 eV off (root mean square). Half of the valence offsets were within 0.38 eV, but 19 missed by over 1 eV, and the worst by 3.9 eV. Sorted afterwards, those with a face that is said to be made neutral by a partly filled plane, or with a warning of a field, did no better than predicting no change, and those with a gap of over 6 eV were about 1.2 eV off. The work and the dipole are unchecked. About a fifth of the library was added after this comparison: most of its magnets, ordered alloys and semimetals, every crystal of over 24 atoms, and those with Pr, Nd or a noble gas.", "properties": {"valence offset": {"bar": "missed, with a mean error in a change of 0.92 eV, against a bar of 0.35 and 1.76 for predicting no change", "least_change_taken_as_resolved": "0.95 eV"}, "conduction offset": {"bar": "missed, with a mean error in a change of 0.70 eV, against a bar of 0.35 and 1.42 for predicting no change", "least_change_taken_as_resolved": "0.95 eV"}}}, "known_limit": "Our DFT code often warns that a k-mesh, which is shifted off Γ, lacks the crystal's symmetry. For 107 bulk crystals with that warning, the HSE06 gaps were within 0.1 eV of VASP's. Its effect on the slabs is untested.", "warnings": ["Spin–orbit coupling may close or invert GeTe's gap, which these edges don't allow for, so they may be out by a few tenths of an eV.", "Nothing tests how far the two crystals would react in time, or whether this interface could be grown. Other faces, endings or oxygen contents can give very different values."], "caution": "Some of these results are doubtful; see the notes after them.", "substrate": {"formula": "GeTe", "space_group": "Fm-3m", "lattice_lengths_A": [5.945, 5.945, 5.945], "face": "(100)", "cells_in_the_ending": 1, "outer_planes_before_relaxing": "GeTe, GeTe at 3.0 Å", "on_the_relaxed_bare_face": "each element's outermost atom lies at a depth of 0.0 Å for Te and 0.2 Å for Ge", "hse06_gap_eV": 0.28, "r2scan_rvv10_gap_without_spin_orbit_coupling_eV": 0.12, "spin_orbit_coupling_included": true, "bare_ionisation_energy_eV": 4.33, "bare_electron_affinity_eV": 4.05}, "film": {"formula": "GaN", "space_group": "F-43m", "lattice_lengths_A": [4.497, 4.497, 4.497], "face": "(110)", "cells_in_the_ending": 1, "outer_planes_before_relaxing": "GaN, GaN at 1.6 Å", "on_the_relaxed_bare_face": "each element's outermost atom lies at a depth of 0.0 Å for N and 0.2 Å for Ga", "note": "The lattice lengths are the unstrained crystal's, and the bare levels the strained film's.", "hse06_gap_eV": 3.0, "r2scan_rvv10_gap_without_spin_orbit_coupling_eV": 2.14, "spin_orbit_coupling_included": true, "bare_ionisation_energy_eV": 6.73, "bare_electron_affinity_eV": 3.73}, "fit": "6 cells of GaN(110) on 5 of GeTe(100), with [1-10] along [01-3], in 88.3 Å² and 224 atoms; the film is strained by +4.5% and −1.5% in the plane and −1.3% along its normal", "values": {"valence_offset_eV": -2.37, "conduction_offset_eV": 0.35, "work_of_separation_J_per_m2": 1.02, "shortest_distance_across_A": 1.97, "interface_dipole_eV": 0.03, "alignment": "straddling (type I), with the lower conduction edge in GeTe and the higher valence edge in GeTe"}, "standard_errors": {}, "definitions": {"valence_offset_eV": "The film's valence edge less the substrate's.", "conduction_offset_eV": "The film's conduction edge less the substrate's.", "work_of_separation_J_per_m2": "The energy to part the interface into two relaxed slabs, with the film still strained.", "shortest_distance_across_A": "The shortest distance between an atom of the substrate and one of the film.", "interface_dipole_eV": "How far joining raises the film's levels against the substrate's, from where a common vacuum level puts them."}, "search": ["the learned potential PET-MAD, with D3's dispersion, relaxed 32 placings, and has a work of separation of 1.02 J/m² for this one", "GeTe ends, before relaxing and in one cell of its face, in GeTe, GeTe at 3.0 Å", "GaN ends, before relaxing and in one cell of its face, in GaN, GaN at 1.6 Å"], "other_endings": [], "bonding": "shortest distance across 1.97 Å (N–Ge, the film's atom first); contacts within 1.17 times their covalent radii and 0.7 Å of both atoms' shortest: N–Ge 4.5 per nm² at 1.97–2.07 Å, Ga–Ge 2.3 per nm² at 2.60–2.62 Å, Ga–Te 4.5 per nm² at 2.70–2.83 Å", "structure": {"cell_A": [[4.204, 8.407, 0.0], [-8.407, 4.204, 0.0], [0.0, 0.0, 53.76]], "symbols": "Ge Te Ge Te Ge Te Ge Te Ge Te Ge Te Ge Te Ge Te Ge Te Ge Te Ge Te Ge Te Ge Te Ge Te Ge Te Ge Te Ge Te Ge Te Ge Te Ge Te Ge Te Ge Te Ge Te Ge Te Ge Te Ge Te Ge Te Ge Te Ge Te Ge Te Ge Te Ge Te Ge Te Ge Te Ge Te Ge Te Ge Te Ge Te Ge Te Ge Te Ga N Ga N Ga N Ga N Ga N Ga N Ga N Ga N Ga N Ga N Ga N Ga N Ga N Ga N Ga N Ga N Ga N Ga N Ga N Ga N Ga N Ga N Ga N Ga N Ga N Ga N Ga N Ga N Ga N Ga N Ga N Ga N Ga N Ga N Ga N Ga N Ga N Ga N Ga N Ga N Ga N Ga N Ga N Ga N Ga N Ga N Ga N Ga N Ga N Ga N Ga N Ga N Ga N Ga N Ga N Ga N Ga N Ga N Ga N Ga N Ga N Ga N Ga N Ga N Ga N Ga N Ga N Ga N Ga N Ga N Ga N Ga N", "substrate_atoms": 80, "positions_from_the_learned_potential_A": [[-2.1, 6.47, 6.75], [-4.2, 4.08, 6.58], [-4.21, 4.3, 9.41], [-2.1, 6.2, 9.53], [-2.1, 6.31, 12.56], [-4.2, 4.2, 12.56], [-4.2, 4.2, 15.53], [-2.1, 6.31, 15.53], [-2.1, 6.31, 18.5], [-4.2, 4.2, 18.5], [-4.2, 4.2, 21.47], [-2.1, 6.31, 21.47], [-2.14, 6.5, 24.49], [-4.18, 4.17, 24.38], [-3.9, 4.12, 27.83], [-2.17, 6.38, 27.26], [-2.1, 10.68, 6.75], [-4.2, 8.29, 6.58], [-4.21, 8.5, 9.41], [-2.1, 10.41, 9.53], [-2.1, 10.51, 12.56], [-4.2, 8.41, 12.56], [-4.2, 8.41, 15.53], [-2.1, 10.51, 15.53], [-2.1, 10.51, 18.5], [-4.2, 8.41, 18.5], [-4.2, 8.41, 21.47], [-2.1, 10.51, 21.47], [-2.09, 10.78, 24.42], [-4.19, 8.4, 24.38], [-5.32, 9.04, 28.71], [-2.37, 10.98, 27.4], [-6.3, 6.47, 6.75], [-4.2, 12.49, 6.58], [-0.0, 0.09, 9.41], [-6.3, 6.2, 9.53], [-6.31, 6.31, 12.56], [0.0, 0.0, 12.56], [0.0, 0.0, 15.53], [-6.31, 6.31, 15.53], [-6.31, 6.31, 18.5], [0.0, 0.0, 18.5], [0.0, 0.0, 21.47], [-6.31, 6.31, 21.47], [-6.23, 6.52, 24.34], [4.17, 8.38, 24.39], [0.45, 1.07, 28.28], [-5.72, 6.66, 27.6], [2.1, 6.47, 6.75], [0.0, 4.08, 6.58], [-0.0, 4.3, 9.41], [2.1, 6.2, 9.53], [2.1, 6.31, 12.56], [0.0, 4.2, 12.56], [0.0, 4.2, 15.53], [2.1, 6.31, 15.53], [2.1, 6.31, 18.5], [0.0, 4.2, 18.5], [0.0, 4.2, 21.47], [2.1, 6.31, 21.47], [2.11, 6.52, 24.32], [-0.02, 4.13, 24.5], [-0.22, 4.69, 27.35], [1.73, 6.54, 27.27], [-2.1, 2.27, 6.75], [0.0, 8.29, 6.58], [-0.0, 8.5, 9.41], [-2.1, 2.0, 9.53], [-2.1, 2.1, 12.56], [0.0, 8.41, 12.56], [0.0, 8.41, 15.53], [-2.1, 2.1, 15.53], [-2.1, 2.1, 18.5], [0.0, 8.41, 18.5], [0.0, 8.41, 21.47], [-2.1, 2.1, 21.47], [-2.14, 2.22, 24.33], [-0.02, 8.35, 24.39], [-0.68, 9.02, 28.27], [-2.32, 1.92, 27.57], [-0.03, 9.11, 46.94], [0.1, 7.29, 47.18], [-5.82, 3.25, 45.68], [-1.29, 9.74, 45.63], [-0.22, 9.21, 44.03], [-2.68, 1.68, 44.06], [-5.84, 3.26, 42.5], [-1.28, 9.74, 42.5], [-0.23, 9.21, 40.93], [-2.68, 1.68, 40.93], [-3.04, 8.86, 39.36], [-1.28, 9.74, 39.36], [-0.23, 9.21, 37.79], [0.12, 7.29, 37.79], [-5.84, 3.26, 36.22], [-1.28, 9.74, 36.22], [-0.23, 9.21, 34.68], [-2.69, 1.69, 34.66], [-5.81, 3.26, 33.1], [-1.27, 9.74, 33.11], [-0.24, 9.18, 31.57], [-2.74, 1.72, 31.54], [-5.85, 3.16, 29.99], [-1.34, 9.66, 30.05], [-4.24, 11.21, 46.94], [-4.11, 9.39, 47.18], [-1.62, 1.15, 45.68], [2.91, 7.64, 45.63], [-4.43, 11.31, 44.03], [-6.88, 3.78, 44.06], [-1.63, 1.16, 42.5], [2.92, 7.64, 42.5], [-4.44, 11.31, 40.93], [-6.89, 3.78, 40.93], [1.17, 6.76, 39.36], [2.92, 7.64, 39.36], [-4.44, 11.31, 37.79], [-4.09, 9.39, 37.79], [-1.63, 1.16, 36.22], [2.92, 7.64, 36.22], [-4.43, 11.31, 34.68], [-6.88, 3.79, 34.64], [-1.65, 1.16, 33.12], [2.91, 7.65, 33.13], [-4.43, 11.34, 31.56], [-6.88, 3.78, 31.5], [-1.64, 1.15, 30.11], [2.96, 7.72, 30.07], [-1.43, 6.31, 46.94], [-1.31, 4.49, 47.18], [-3.02, 8.85, 45.68], [-2.69, 6.94, 45.63], [-1.62, 6.41, 44.03], [0.13, 7.28, 44.06], [-3.04, 8.86, 42.5], [-2.68, 6.94, 42.5], [-1.63, 6.41, 40.93], [0.12, 7.29, 40.93], [-4.44, 6.06, 39.36], [-2.68, 6.94, 39.36], [-1.63, 6.41, 37.79], [-1.28, 4.48, 37.79], [-3.04, 8.86, 36.22], [-2.68, 6.94, 36.22], [-1.63, 6.4, 34.67], [0.11, 7.29, 34.66], [-3.01, 8.85, 33.16], [-2.66, 6.92, 33.1], [-1.65, 6.4, 31.47], [0.11, 7.27, 31.5], [-3.11, 8.79, 30.12], [-2.8, 6.95, 30.07], [-5.64, 8.41, 46.94], [-5.51, 6.59, 47.18], [1.18, 6.75, 45.68], [1.51, 4.84, 45.63], [-5.83, 8.51, 44.03], [-4.08, 9.38, 44.06], [1.17, 6.76, 42.5], [1.52, 4.83, 42.5], [-5.84, 8.51, 40.93], [-4.09, 9.39, 40.93], [-0.23, 3.96, 39.36], [1.52, 4.83, 39.36], [-5.84, 8.51, 37.79], [-5.49, 6.59, 37.79], [1.17, 6.76, 36.22], [1.52, 4.83, 36.22], [-5.84, 8.51, 34.69], [-4.09, 9.39, 34.68], [1.17, 6.76, 33.12], [1.49, 4.83, 33.14], [-5.8, 8.5, 31.67], [-4.1, 9.43, 31.65], [1.34, 6.79, 30.09], [1.67, 4.87, 30.07], [-2.83, 3.5, 46.94], [-2.71, 1.69, 47.18], [-4.42, 6.05, 45.68], [-4.09, 4.14, 45.63], [-3.03, 3.6, 44.03], [-1.27, 4.48, 44.06], [-4.44, 6.06, 42.5], [-4.09, 4.13, 42.5], [-3.04, 3.61, 40.93], [-1.28, 4.48, 40.93], [-5.84, 3.26, 39.36], [-4.09, 4.13, 39.36], [-3.04, 3.61, 37.79], [-2.68, 1.68, 37.79], [-4.44, 6.06, 36.22], [-4.09, 4.13, 36.22], [-3.04, 3.61, 34.65], [-1.28, 4.48, 34.63], [-4.41, 6.06, 33.11], [-4.06, 4.14, 33.03], [-3.02, 3.63, 31.42], [-1.24, 4.47, 31.38], [-4.44, 6.07, 30.05], [-4.18, 4.16, 29.86], [-7.04, 5.61, 46.94], [-6.91, 3.79, 47.18], [-0.22, 3.95, 45.68], [0.11, 2.03, 45.63], [-7.23, 5.71, 44.03], [-5.48, 6.58, 44.06], [-0.23, 3.96, 42.5], [0.12, 2.03, 42.5], [-7.24, 5.71, 40.93], [-5.49, 6.59, 40.93], [-1.63, 1.16, 39.36], [0.12, 2.03, 39.36], [-7.24, 5.71, 37.79], [-6.89, 3.78, 37.79], [-0.23, 3.96, 36.22], [0.12, 2.03, 36.22], [-7.24, 5.71, 34.66], [-5.49, 6.58, 34.65], [-0.25, 3.95, 33.06], [0.1, 2.03, 33.08], [-7.23, 5.69, 31.54], [-5.52, 6.58, 31.56], [-0.05, 3.95, 29.87], [0.11, 2.02, 29.99]], "relaxed_positions_A": [[-2.1, 6.47, 6.75], [-4.2, 4.08, 6.58], [-4.21, 4.3, 9.41], [-2.1, 6.2, 9.53], [-2.1, 6.31, 12.56], [-4.2, 4.2, 12.56], [-4.2, 4.2, 15.53], [-2.1, 6.31, 15.53], [-2.1, 6.31, 18.5], [-4.2, 4.2, 18.5], [-4.2, 4.2, 21.47], [-2.1, 6.31, 21.47], [-2.12, 6.52, 24.49], [-4.21, 4.21, 24.41], [-3.9, 4.12, 27.85], [-2.15, 6.38, 27.3], [-2.1, 10.68, 6.75], [-4.2, 8.29, 6.58], [-4.21, 8.5, 9.41], [-2.1, 10.41, 9.53], [-2.1, 10.51, 12.56], [-4.2, 8.41, 12.56], [-4.2, 8.41, 15.53], [-2.1, 10.51, 15.53], [-2.1, 10.51, 18.5], [-4.2, 8.41, 18.5], [-4.2, 8.41, 21.47], [-2.1, 10.51, 21.47], [-2.09, 10.78, 24.38], [-4.19, 8.42, 24.41], [-5.31, 9.06, 28.72], [-2.46, 11.06, 27.45], [-6.3, 6.47, 6.75], [-4.2, 12.49, 6.58], [-0.0, 0.09, 9.41], [-6.3, 6.2, 9.53], [-6.31, 6.31, 12.56], [0.0, 0.0, 12.56], [0.0, 0.0, 15.53], [-6.31, 6.31, 15.53], [-6.31, 6.31, 18.5], [0.0, 0.0, 18.5], [0.0, 0.0, 21.47], [-6.31, 6.31, 21.47], [-6.19, 6.48, 24.33], [4.15, 8.43, 24.39], [0.43, 1.17, 28.2], [-5.67, 6.66, 27.62], [2.1, 6.47, 6.75], [0.0, 4.08, 6.58], [-0.0, 4.3, 9.41], [2.1, 6.2, 9.53], [2.1, 6.31, 12.56], [0.0, 4.2, 12.56], [0.0, 4.2, 15.53], [2.1, 6.31, 15.53], [2.1, 6.31, 18.5], [0.0, 4.2, 18.5], [0.0, 4.2, 21.47], [2.1, 6.31, 21.47], [2.1, 6.53, 24.32], [-0.01, 4.15, 24.47], [-0.22, 4.7, 27.36], [1.72, 6.59, 27.3], [-2.1, 2.27, 6.75], [0.0, 8.29, 6.58], [-0.0, 8.5, 9.41], [-2.1, 2.0, 9.53], [-2.1, 2.1, 12.56], [0.0, 8.41, 12.56], [0.0, 8.41, 15.53], [-2.1, 2.1, 15.53], [-2.1, 2.1, 18.5], [0.0, 8.41, 18.5], [0.0, 8.41, 21.47], [-2.1, 2.1, 21.47], [-2.11, 2.23, 24.31], [-0.04, 8.41, 24.41], [-0.77, 9.06, 28.23], [-2.37, 1.89, 27.62], [-0.02, 9.1, 46.96], [0.11, 7.29, 47.2], [-5.81, 3.24, 45.7], [-1.28, 9.73, 45.65], [-0.21, 9.2, 44.05], [-2.66, 1.67, 44.08], [-5.83, 3.25, 42.51], [-1.27, 9.73, 42.51], [-0.22, 9.21, 40.95], [-2.67, 1.67, 40.95], [-3.02, 8.86, 39.38], [-1.27, 9.73, 39.38], [-0.22, 9.21, 37.81], [0.13, 7.28, 37.81], [-5.83, 3.25, 36.24], [-1.27, 9.73, 36.24], [-0.21, 9.21, 34.69], [-2.68, 1.68, 34.69], [-5.8, 3.25, 33.1], [-1.26, 9.73, 33.13], [-0.24, 9.17, 31.56], [-2.73, 1.71, 31.56], [-5.84, 3.15, 30.0], [-1.35, 9.65, 30.06], [-4.22, 11.2, 46.96], [-4.1, 9.39, 47.2], [-1.61, 1.14, 45.7], [2.92, 7.63, 45.65], [-4.42, 11.3, 44.05], [-6.87, 3.77, 44.08], [-1.62, 1.15, 42.51], [2.93, 7.63, 42.51], [-4.42, 11.31, 40.95], [-6.88, 3.78, 40.95], [1.18, 6.75, 39.38], [2.93, 7.63, 39.38], [-4.42, 11.31, 37.81], [-4.07, 9.38, 37.81], [-1.62, 1.15, 36.24], [2.93, 7.63, 36.24], [-4.42, 11.31, 34.69], [-6.87, 3.78, 34.66], [-1.64, 1.15, 33.12], [2.91, 7.64, 33.16], [-4.43, 11.34, 31.58], [-6.87, 3.77, 31.53], [-1.63, 1.14, 30.1], [2.95, 7.71, 30.12], [-1.42, 6.3, 46.96], [-1.29, 4.48, 47.2], [-3.01, 8.85, 45.7], [-2.68, 6.93, 45.65], [-1.61, 6.4, 44.05], [0.14, 7.27, 44.08], [-3.02, 8.86, 42.51], [-2.67, 6.93, 42.51], [-1.62, 6.4, 40.95], [0.13, 7.28, 40.95], [-4.42, 6.05, 39.38], [-2.67, 6.93, 39.38], [-1.62, 6.4, 37.81], [-1.27, 4.48, 37.81], [-3.02, 8.86, 36.24], [-2.67, 6.93, 36.24], [-1.62, 6.4, 34.68], [0.12, 7.28, 34.68], [-3.0, 8.84, 33.17], [-2.65, 6.92, 33.13], [-1.64, 6.39, 31.47], [0.12, 7.26, 31.52], [-3.13, 8.81, 30.12], [-2.82, 6.97, 30.11], [-5.62, 8.4, 46.96], [-5.5, 6.58, 47.2], [1.2, 6.74, 45.7], [1.52, 4.83, 45.65], [-5.82, 8.5, 44.05], [-4.07, 9.38, 44.08], [1.18, 6.75, 42.51], [1.53, 4.83, 42.51], [-5.83, 8.51, 40.95], [-4.07, 9.38, 40.95], [-0.22, 3.95, 39.38], [1.53, 4.83, 39.38], [-5.83, 8.51, 37.81], [-5.48, 6.58, 37.81], [1.18, 6.75, 36.24], [1.53, 4.83, 36.24], [-5.83, 8.5, 34.7], [-4.08, 9.38, 34.7], [1.18, 6.75, 33.13], [1.5, 4.83, 33.16], [-5.79, 8.5, 31.68], [-4.09, 9.43, 31.69], [1.34, 6.78, 30.1], [1.68, 4.86, 30.09], [-2.82, 3.5, 46.96], [-2.7, 1.68, 47.2], [-4.41, 6.04, 45.7], [-4.08, 4.13, 45.65], [-3.01, 3.6, 44.05], [-1.26, 4.47, 44.08], [-4.42, 6.05, 42.51], [-4.07, 4.13, 42.51], [-3.02, 3.6, 40.95], [-1.27, 4.48, 40.95], [-5.83, 3.25, 39.38], [-4.07, 4.13, 39.38], [-3.02, 3.6, 37.81], [-2.67, 1.67, 37.81], [-4.42, 6.05, 36.24], [-4.07, 4.13, 36.24], [-3.03, 3.61, 34.65], [-1.27, 4.47, 34.65], [-4.4, 6.05, 33.12], [-4.05, 4.13, 33.06], [-3.02, 3.62, 31.43], [-1.23, 4.46, 31.4], [-4.43, 6.05, 30.07], [-4.17, 4.14, 29.9], [-7.03, 5.6, 46.96], [-6.9, 3.78, 47.2], [-0.21, 3.94, 45.7], [0.12, 2.03, 45.65], [-7.22, 5.7, 44.05], [-5.47, 6.57, 44.08], [-0.22, 3.95, 42.51], [0.13, 2.02, 42.51], [-7.23, 5.7, 40.95], [-5.48, 6.58, 40.95], [-1.62, 1.15, 39.38], [0.13, 2.02, 39.38], [-7.23, 5.7, 37.81], [-6.88, 3.78, 37.81], [-0.22, 3.95, 36.24], [0.13, 2.02, 36.24], [-7.23, 5.71, 34.66], [-5.48, 6.58, 34.68], [-0.24, 3.95, 33.06], [0.11, 2.02, 33.09], [-7.23, 5.69, 31.53], [-5.52, 6.58, 31.59], [-0.05, 3.96, 29.86], [0.13, 2.01, 29.98]], "largest_force_eV_per_A": 0.074}, "notes_on_the_results": {"warnings": ["The joined cell has rearranged, moving an atom of Ge in GeTe by 1.8 Å, and another search could end elsewhere."]}, "run_times": ["structure search with the learned potential PET-MAD and D3 (224 atoms): 403 s on 16 vCPUs (AMD EPYC).", "r²SCAN+rVV10 potentials and edges of a bulk crystal in our DFT code, 2 runs (2 atoms): 3 to 6 s each on 16 vCPUs (AMD EPYC).", "HSE06 band edges of a bulk crystal in our DFT code, 2 runs (2 atoms): 4 to 5 s each on 16 vCPUs (AMD EPYC).", "r²SCAN+rVV10 relaxation of a slab in our DFT code, 3 runs (80 to 224 atoms): 70 to 1,026 s each on 16 vCPUs (AMD EPYC).", "r²SCAN+rVV10 single point of a slab in our DFT code, 3 runs (80 to 224 atoms): 40 to 385 s each on 16 vCPUs (AMD EPYC)."]}